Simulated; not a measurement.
{"series": "The size of Tc on a site of In in crystals with a gap, at the charge +1", "what_changes": "the host", "about": "These values are gathered from the members' own records, and the series may have further members that aren't given here. A pair of members is compared in the methods that have both. The methods disagree on it if two put it in opposite orders, each by more than any stated margin, and it's otherwise too close to tell if one is within that margin. Signs are counted likewise. A percentage is null where the mean size is within the margin. Agreement between methods doesn't show that they're right.", "quantities": [{"quantity": "the relaxation volume with the Fermi level tied to the conduction band's edge, in Å³", "methods_and_checks": ["Plane-wave PAW DFT, from supercells' stresses, with each method on its own lattice. Against measurements, and as a share of their mean size, HSE06 missed the volumes of 12 dopants in Si, Ge, GaAs and diamond by 20% on average, the pressure shifts of 16 levels in Si, Ge, GaAs and InP by 19%, and the traceless dipoles of 6 defects in Si and diamond by 26%, with every clear sign right. Most of those levels' shifts are largely the band's own. No other host was checked, and so no oxide or nitride."], "members": [{"member": "bixbyite In2O3", "HSE06": 0.9, "DD-r²SCAN": 1.1, "r²SCAN": 0.9}, {"member": "zinc-blende InP", "HSE06": 1.6, "DD-r²SCAN": 1.9, "r²SCAN": 1.4}], "agreement": {"margin": 0.7, "all methods": {"on_each_member's_sign": {"agree": 2, "disagree": 0}, "on_each_pair's_order": {"agree": 0, "disagree": 0, "too_close_to_tell": 1}}, "DD-r²SCAN against HSE06": {"on_each_member's_sign": {"agree": 2, "disagree": 0}, "on_each_pair's_order": {"agree": 0, "disagree": 0, "too_close_to_tell": 1}, "mean_difference": 0.25, "mean_absolute_difference_as_percent_of_the_mean_size": 20.0, "mean_absolute_difference_in_changes_between_members_as_percent_of_their_mean_size": 14.3}, "r²SCAN against HSE06": {"on_each_member's_sign": {"agree": 2, "disagree": 0}, "on_each_pair's_order": {"agree": 0, "disagree": 0, "too_close_to_tell": 1}, "mean_difference": -0.1, "mean_absolute_difference_as_percent_of_the_mean_size": 8.0, "mean_absolute_difference_in_changes_between_members_as_percent_of_their_mean_size": 28.6}}}]}